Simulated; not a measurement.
{"title": "Ni dissolved in TaB₂", "series": ["Guests in TaB₂, between the sites", "Guests in TaB₂, on the B site", "Guests in TaB₂, on the Ta site", "Ni in conducting borides, oxides and phosphides, between the sites", "Ni in conducting borides, oxides and phosphides, on a metal's site", "Ni in conducting borides, oxides and phosphides, on a non-metal's site"], "method": "Plane-wave PAW DFT in our DFT code, in a neutral periodic cell of the ideal crystal, of fixed size, at 0 K, with no zero-point energy or spin–orbit coupling. The learned potentials PET-MAD-S 1.6 and PET-OMat-S 1.0 proposed starting structures, and give none of the values. r²SCAN relaxed them with quicker settings: a 2×2×2 k-mesh, a smearing of 0.2 eV, coarser grids, larger cores for a host's late metals, and plane waves that fade out around 390 eV. r²SCAN's energies are single points at those structures, on a 6×6×5 mesh (interpolated from a coarser one) with that cutoff at 510 eV and a search for lower electronic and magnetic states, and are extrapolated from a smearing of 0.1 eV to none. PBEsol, RPBE and optB86b-vdW gave single points on the coarse mesh, with spin only where r²SCAN has moments and with those structures stretched to each one's own lattice, and take r²SCAN's correction for the mesh. Tantalum has 13 valence electrons.", "definitions": "A solution energy is that of putting one guest atom in the crystal, and is positive where that costs energy. The guest comes from face-centred cubic Ni, whose atoms' moments, in μB, are 0.7 in r²SCAN, 0.6 in PBEsol, 0.7 in RPBE and 0.6 in optB86b-vdW. A removed host atom joins its own pure element (body-centred cubic Ta; α-rhombohedral B), so energies for different sites aren't for one equilibrium. A relaxation volume is by how much the defect would swell the crystal at a fixed shape (which the bulk modulus also assumes), from the cell's pressure. The strain energy is roughly what that swelling would take off the solution energy, and hasn't been taken off.", "known_errors": "These solution energies haven't been checked against measurements. In tests, a final mesh 1.6 times as dense moved 9 solution energies by 0.03 eV on average (0.9% of their size, and 0.06 eV at most). Cells of twice the size moved 15 solution energies by 0.05 eV on average (1.4% of their size, and 0.19 eV at most). VASP in our DFT code's place moved 9 solution energies by 0.01 eV on average (0.3% of their size, and 0.03 eV at most).", "host": {"name": "TaB₂", "structure": "AlB₂ type", "space_group": "P6/mmm (191)", "r²SCAN lattice constants, Å": [3.09, 3.09, 3.304], "r²SCAN bulk modulus, GPa": 315, "supercell": "192 sites, at least 12.36 Å from their images", "formation energy, eV per atom": {"r²SCAN": -0.68, "PBEsol": -0.71, "RPBE": -0.63, "optB86b-vdW": -0.66}, "r²SCAN mean Bader charges, e": {"Ta": 1.52, "B": -0.76}}, "sites": {"on the Ta site": {"solution energy, eV": {"against pure Ta": {"r²SCAN": 1.11, "PBEsol": 1.36, "RPBE": 1.04, "optB86b-vdW": 1.19}}, "agreement": "r²SCAN, PBEsol, RPBE and optB86b-vdW put it from 1.04 to 1.36 eV, a spread of 29% of r²SCAN's value.", "in r²SCAN": {"guest's nearest atoms' distances, Å": {"B": [2.05, 2.05, 2.05, 2.05, 2.05, 2.05]}, "guest's Bader charge, e": 0.27, "guest's Bader volume, Å³": 9.6, "guest's moment, μB": 0.0, "relaxation volume, Å³": -0.5, "those distances in the perfect crystal, Å": {"B": [2.43, 2.43, 2.43, 2.43, 2.43, 2.43, 2.43, 2.43, 2.43, 2.43, 2.43, 2.43], "Ta": [3.09, 3.09, 3.09, 3.09, 3.09, 3.09]}, "guest's distance from the site, Å": 0.69, "largest move of a host atom, Å": 0.07, "strain energy of the fixed cell, eV": 0.0, "atoms around the guest (x y z from it, Å)": "B -1.56 -0.90 -0.98; B -1.56 0.90 -0.98; B 1.56 -0.90 -0.98; B 1.56 0.90 -0.98; B 0.00 -1.80 -0.98; B 0.00 1.80 -0.98; Ta 0.00 0.00 -2.68; B 0.00 -1.75 2.32; B 0.00 1.75 2.32; B -1.52 -0.88 2.32; B -1.52 0.88 2.32; B 1.52 -0.88 2.32; B 1.52 0.88 2.32; Ta -3.08 0.00 0.70; Ta -1.54 -2.67 0.71; Ta -1.54 2.67 0.71; Ta 3.08 0.00 0.70; Ta 1.55 -2.67 0.71; Ta 1.55 2.67 0.71"}}, "on the B site": {"solution energy, eV": {"against pure B": {"r²SCAN": -0.68, "PBEsol": -0.52, "RPBE": -0.5, "optB86b-vdW": -0.51}}, "agreement": "r²SCAN, PBEsol, RPBE and optB86b-vdW put it from -0.68 to -0.50 eV, a spread of 26% of r²SCAN's value.", "in r²SCAN": {"guest's nearest atoms' distances, Å": {"B": [1.9, 1.9, 1.9]}, "guest's Bader charge, e": -0.94, "guest's Bader volume, Å³": 10.9, "guest's moment, μB": 0.0, "relaxation volume, Å³": 6.9, "those distances in the perfect crystal, Å": {"B": [1.78, 1.78, 1.78]}, "guest's distance from the site, Å": 0.0, "largest move of a host atom, Å": 0.11, "strain energy of the fixed cell, eV": 0.03, "atoms around the guest (x y z from it, Å)": "B 1.64 0.95 0.00; B -1.64 0.95 0.00; B 0.00 -1.90 0.00; Ta 0.00 1.83 1.72; Ta -1.59 -0.92 1.72; Ta 1.59 -0.92 1.72; Ta -1.59 -0.92 -1.72; Ta 1.59 -0.92 -1.72; Ta 0.00 1.84 -1.72; B 1.56 2.69 0.00; B -1.56 2.69 0.00; B 1.55 -2.70 0.00; B -1.55 -2.70 0.00; B -3.11 0.00 0.00; B 3.11 0.00 0.00; B 0.00 0.00 3.29; B 0.00 0.00 -3.29"}}, "added, as an interstitial": {"solution energy, eV": {"r²SCAN": 4.15, "PBEsol": 4.31, "RPBE": 4.04, "optB86b-vdW": 4.12}, "agreement": "r²SCAN, PBEsol, RPBE and optB86b-vdW put it from 4.04 to 4.31 eV, a spread of 7% of r²SCAN's value.", "in r²SCAN": {"form": "The guest is on a site of B, 0.07 Å from its centre. Empty or shared site: B (1.7 Å from the guest). An atom of B (2.0 Å from the guest) lies off the sites, 1.54 Å from an atom of B. An atom of B (2.0 Å from the guest) lies off the sites, 1.54 Å from an atom of B.", "guest's nearest atoms' distances, Å": {"B": [1.92, 1.92, 1.97, 1.97]}, "guest's moment, μB": 0.0, "relaxation volume, Å³": 17.3, "atoms around the guest (x y z from it, Å)": "B 1.63 -1.01 0.00; B -1.63 -1.01 0.00; B 0.00 1.81 -0.77; B 0.00 1.81 0.77; Ta 0.00 -1.89 -1.72; Ta 0.00 -1.89 1.72; Ta -1.63 0.81 1.84; Ta 1.63 0.81 1.84; Ta -1.63 0.81 -1.84; Ta 1.63 0.81 -1.84; B -1.41 2.56 0.00; B 1.41 2.56 0.00; B 3.09 -0.07 0.00; B -3.09 -0.07 0.00; B 1.56 -2.75 0.00; B -1.56 -2.75 0.00; B 0.00 -0.08 -3.34; B 0.00 -0.08 3.34; B 3.03 1.70 0.00; B -3.03 1.70 0.00", "strain energy of the fixed cell, eV": 0.17}}}, "notes_on_the_results": {"doubts": ["In r²SCAN this ideal crystal would gain by forming vacancies at any chemical potentials, so a real one probably differs from it, and nothing is given for an equilibrium."]}, "run_times": ["r²SCAN relaxation of the perfect supercell, in our DFT code (192 atoms): 106 s on 16 vCPUs (AMD EPYC).", "r²SCAN single points at the full cutoff, on the fine mesh with a search for lower electronic states, and on the coarse mesh, in our DFT code, 3 runs (192 atoms): 497 to 1,254 s each on 32 vCPUs (AMD EPYC, Intel Xeon).", "single points in PBEsol, RPBE, optB86b-vdW, in our DFT code, 3 runs (192 atoms): 347 to 828 s each on 8 vCPUs (AMD EPYC, Intel Xeon).", "relaxations of a reference crystal or molecule in each functional, in our DFT code, 8 runs (1 to 36 atoms): 5 to 52 s each on 8 vCPUs (AMD EPYC).", "a search for single sites' forms with the learned potential PET-OMat-S 1.0, which only proposes structures, 2 runs (192 atoms): 113 to 137 s each on 4 vCPUs (AMD EPYC).", "r²SCAN relaxations of one site, in our DFT code, 2 runs (192 atoms): 439 to 1,693 s each on 8 vCPUs (Intel Xeon).", "a search for forms and paths with the learned potential PET-OMat-S 1.0, which only proposes structures (193 atoms): 2,492 s on 8 vCPUs (AMD EPYC).", "a stretch of the search for the lowest path, which is many r²SCAN relaxations and elastic bands, in our DFT code, 5 runs (193 atoms): 2,844 to 20,658 s each on 16 vCPUs (Intel Xeon).", "a stretch of the search for the lowest path, which is many r²SCAN relaxations and elastic bands, in our DFT code (193 atoms): 532 s on one H100.", "r²SCAN single points at the full cutoff, on the fine mesh with a search for lower electronic states, and on the coarse mesh, in our DFT code, 4 runs (193 atoms): 40 to 65 s each on one H100.", "single points in PBEsol, RPBE, optB86b-vdW, in our DFT code (193 atoms): 30 s on one H100.", "single points in HSE06, in our DFT code (193 atoms): 94 s on one H100."]}